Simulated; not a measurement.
{"property": "structure and energy of a dislocation's core", "host": "ZnSe", "host_structure": "zinc-blende", "dislocation": "perfect screw dislocation", "burgers_vector": "1/2⟨110⟩, 4.01 Å long", "line": "⟨110⟩", "form": "another bonding, which relaxed from the start 'glide set, reconstructed with a double period'", "series": "The perfect screw dislocation by host and by form, and the dislocations of ZnSe.", "cell": "A periodic cell of 288 atoms, 8.0 Å long along the line, has two straight dislocations of opposite sign. Each lies 20 Å from the nearest other, and the cell was strained to cancel its mean stress, except along the line. They were begun undissociated, and the cell is too small for widely split partials.", "method": "Plane-wave PAW DFT, at 0 K, with no vibrations or spin–orbit coupling. Every run has a cutoff of 330 eV (the middle of its fade, and below the program's default for many elements), with the DFT code's larger frozen core for Se, and Gaussian smearing of 0.01 eV. r²SCAN relaxed the structures, at its own lattice. The values in HSE06 and a dielectric-dependent r²SCAN hybrid (15.6% exact exchange, which is 1/ε∞ in r²SCAN) are single points on those. Each supercell's energy follows the DFT code's search for lower electronic states, magnetic ones included. Forces are under 0.005 eV/Å on a 1×1×2 k-mesh that is shifted by a quarter step. The final energies and bands are on Γ-centred meshes, of 1×1×6 in r²SCAN, and 1×1×4 in HSE06 and the dielectric-dependent r²SCAN hybrid.", "search": "Classical potentials, fitted to other crystals of this sort or to this one, relaxed 7580 starts from elasticity, some after heating. DFT relaxed 2 of their low or well-known forms. The learned potential PET-MAD then relaxed 320 random leaps from the lowest, and DFT relaxed 2 of its other forms. Only neutral, stoichiometric cells of this period were tried.", "definition": "Energies are for each Å of one dislocation, as the mean of the two. The excess is over the same atoms in the perfect crystal, and depends on this cell. The core's energy is that less the array's anisotropic elastic energy, such that a lone dipole of width d along x has 2 E_core + 2 K ln(d/b). So it depends on the choice of b as the core's radius. The excess volume is the cell's over the crystal's for the same atoms, at the crystal's length along the line. Forms are compared by the core's energy, with r²SCAN's elastic energies in every method.", "known_errors": "This kind of calculation missed its check against measurements. Only 4 of 11 HSE06 level depths were within a factor of 1.5 (median error 61%), and those of partials in CdTe, ZnSe and GaN, which charge each other in these cells, were 680–850% too deep. r²SCAN matched 9 of 11 imaged forms, no better than guessing, missing AlN's edge and GaN's mixed core. Two spacings in CdTe were 1% and 11% too wide. Energies and bond lengths are unchecked. For the lowest forms of 12 partials and Lomer dislocations, a cell with 1.8 times the atoms changed the core's energy by 0.005 eV/Å (2%) on average, and the array's HSE06 gap by 0.05 eV (5%). Split and metallic cores can change several times as much. In 19 random cases, twice as many leaps from another seed found a lower form twice, by up to 0.015 eV/Å (4%), and once missed the first search's, by 0.07 eV/Å (12%). In 58 tests of r²SCAN, PBEsol and RPBE on small cells, these settings gave forces within 0.5% of those at 600 eV with the default cores.", "excess_energy_eV_per_ang": {"r²SCAN": 0.555, "HSE06": 0.536, "dielectric-dependent r²SCAN hybrid": 0.569}, "agreement": "They span 0.033 eV/Å, or 6% of their mean size.", "in_r²SCAN": {"core_energy_eV_per_ang": 0.307, "elastic_energy_eV_per_ang": 0.248, "prefactor_K_eV_per_ang": 0.221, "excess_volume_ang3_per_ang": 2.1, "crystal": {"lattice_ang": {"a": 5.667}, "stiffness_GPa": {"C11": 90, "C12": 53, "C44": 41}}}, "forms": {"energy_over_r²SCAN's_lowest_form_eV_per_ang": {"another bonding, which relaxed from the start 'glide set, reconstructed with a double period'": {"r²SCAN": 0.0, "HSE06": 0.0, "dielectric-dependent r²SCAN hybrid": 0.0}, "shuffle set, in the middle of a six-membered ring (rings as seen along the line)": {"r²SCAN": 0.001, "HSE06": 0.003, "dielectric-dependent r²SCAN hybrid": 0.0}}, "agreement": "No method puts another form more than 0.005 eV/Å below r²SCAN's lowest."}, "Kohn_Sham_levels": {"about": "In eV above the perfect crystal's valence edge, as the potential at the atoms farthest from the cores places it, and at the mesh's k-points. They include the shifts from the array's strain. Where has_gap is false, bands overlap or are partly filled. bands has up to four filled and four empty ones that reach into the gap (in a magnetic cell each is one spin's), each as its lowest and highest level, its filling, and at its end nearest mid-gap its shares within 2.3 bonds of each core (where an even spread gives 0.11).", "r²SCAN": {"crystal's_gap": 1.88, "highest_filled_level": 0.12, "lowest_empty_level": 1.77, "has_gap": true}, "HSE06": {"crystal's_gap": 2.42, "highest_filled_level": 0.13, "lowest_empty_level": 2.31, "has_gap": true, "bands": [[-0.24, 0.07, 1.0, 0.17, 0.17], [-0.18, 0.11, 1.0, 0.21, 0.21], [-0.18, 0.13, 1.0, 0.11, 0.11], [2.31, 3.82, 0.0, 0.13, 0.13]]}, "dielectric-dependent r²SCAN hybrid": {"crystal's_gap": 2.83, "highest_filled_level": 0.13, "lowest_empty_level": 2.71, "has_gap": true}}, "structure_in_r²SCAN": {"about": "z is along the line, and y normal to {111}. The atoms nearest to a core are given as element, x, y and z in Å from its middle, and Löwdin charge in e (less the cell's mean). Atoms count as bonded within 1.2 times the crystal's bond, and like ones that share no unlike neighbour within 1.22 times their covalent radii's sum and 1.4 bonds (1.5 if both lack a neighbour).", "cell_ang": [[21.28, -19.63, 2.0], [20.58, 19.63, -2.0], [0.0, 0.0, 8.01]], "one of the two cores": {"period_ang": 4.01, "in_8.01_ang_of_line": {"rings_of_3_4_5_or_7_atoms": {}, "atoms_without_their_four_usual_neighbours": {"Se bonded to 3 Zn": 2, "Zn bonded to 3 Se": 2}}, "shortest_and_longest_bonds_ang": {"Zn–Se": [2.31, 2.59]}, "least_and_greatest_bond_angle_deg": [86, 135], "least_and_greatest_Voronoi_volume_percent_over_the_crystal's": [-2.4, 11.8], "atoms": ["Se 0.71 -0.69 6.76 -1.14", "Se 0.71 -0.69 2.75 -1.14", "Zn -1.08 0.39 3.73 1.12", "Zn -1.08 0.39 7.74 1.12", "Zn 2.72 0.05 3.90 1.15", "Zn 2.72 0.05 7.91 1.15", "Se -0.93 2.77 3.36 -1.17", "Se -0.93 2.77 7.37 -1.17", "Zn 0.58 -3.09 7.01 1.15", "Zn 0.58 -3.09 3.01 1.15", "Se -3.18 -0.62 0.15 -1.15", "Se -3.18 -0.62 4.16 -1.15", "Se 2.61 2.48 4.66 -1.15", "Se 2.61 2.48 0.65 -1.15", "Zn 1.45 3.39 2.75 1.15", "Zn 1.45 3.39 6.76 1.15", "Se 4.01 -0.75 5.81 -1.14", "Se 4.01 -0.75 1.81 -1.14", "Zn -2.14 3.56 1.38 1.16", "Zn -2.14 3.56 5.39 1.16", "Se -1.77 -3.87 2.60 -1.15", "Se -1.77 -3.87 6.61 -1.15", "Zn -2.97 -3.10 4.55 1.15", "Zn -2.97 -3.10 0.54 1.15", "Se 1.73 -3.97 5.04 -1.16", "Se 1.73 -3.97 1.03 -1.16", "Zn -4.35 0.26 2.10 1.15", "Zn -4.35 0.26 6.11 1.15"]}}, "run_times": ["r²SCAN relaxations of a clean dipole's atoms and cell, in the DFT code, 3 runs (288 atoms): 752 to 837 s each on 16 vCPUs (AMD EPYC).", "r²SCAN single point of a clean dipole, with a search for lower electronic states, in the DFT code (288 atoms): 24 s on one H100.", "HSE06 single point of a clean dipole, with a search for lower electronic states, in the DFT code (288 atoms): 41 s on one H100.", "dielectric-dependent r²SCAN hybrid single point of a clean dipole, with a search for lower electronic states, in the DFT code (288 atoms): 50 s on one H200.", "a search for other forms of the cores, with the learned potential PET-MAD, 2 runs (288 atoms): 429 to 536 s each on 16 vCPUs (AMD EPYC).", "r²SCAN single point of the perfect supercell, with a search for lower electronic states, in the DFT code (288 atoms): 22 s on one H200.", "HSE06 single point of the perfect supercell, with a search for lower electronic states, in the DFT code (288 atoms): 31 s on one H100.", "dielectric-dependent r²SCAN hybrid single point of the perfect supercell, with a search for lower electronic states, in the DFT code (288 atoms): 44 s on one H200."]}